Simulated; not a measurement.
{"series": "Core-level shifts of the host's atoms around a guest on a site of Zn next to Ga on a site of Zn in crystalline InGaZnO₄, with Ga and Zn ordered in rows", "what_changes": "the guest and the charge, and with them at times the shape or the kind of site", "about": "These values are gathered from the members' own records, and the series may have further members that aren't given here. A pair of members is compared in the methods that have both. The methods disagree on it if two put it in opposite orders, each by more than any stated margin, and it's otherwise too close to tell if one is within that margin. Signs are counted likewise. A percentage is null where the mean size is within the margin. Agreement between methods doesn't show that they're right.", "quantities": [{"quantity": "the Ga 2p shift of the defect's own Ga, or else of the one whose bonds it changes most, or if our count of bonds finds none, of the one within 5.5 Å that has the largest initial-state shift, against its own site in the perfect crystal (or, if it's on none, the mean of the sites), in eV", "methods_and_checks": ["Each is a ΔSCF shift in VASP, with a whole core hole, on r²SCAN's structure in a cell of 168 sites, and is positive for a higher binding energy. A small v is a vacancy. This method missed its lab check: r²SCAN's shifts of hosts' atoms were a mean 56% off those measured for the same bonds at surfaces, at interfaces and in films, mostly too large at charged defects and too small at neutral ones, and its shifts of guests were 89% off. That of Si–H in silicon had the wrong sign, and no metal's line was checked."], "members": [{"member": "Ga_Zn–Li_Zn(0)", "note": "The Ga is part of the defect itself, on no site of Ga's own or sharing one, and has 5 O at 1.88 to 2.13 Å.", "r²SCAN": 0.2, "HSE06": 0.21, "PBEsol": 0.18}, {"member": "Ga_Zn–Mg_Zn(+1)", "note": "The Ga is part of the defect itself, on no site of Ga's own or sharing one, and has 5 O at 1.86 to 2.25 Å.", "r²SCAN": 0.63, "HSE06": 0.64, "PBEsol": 0.59}], "agreement": {"margin": 0.1, "all methods": {"on_each_member's_sign": {"agree": 2, "disagree": 0}, "on_each_pair's_order": {"agree": 1, "disagree": 0}}, "HSE06 against r²SCAN": {"on_each_member's_sign": {"agree": 2, "disagree": 0}, "on_each_pair's_order": {"agree": 1, "disagree": 0}, "mean_difference": 0.01, "mean_absolute_difference_as_percent_of_the_mean_size": 2.4, "mean_absolute_difference_in_changes_between_members_as_percent_of_their_mean_size": 0.0}, "PBEsol against r²SCAN": {"on_each_member's_sign": {"agree": 2, "disagree": 0}, "on_each_pair's_order": {"agree": 1, "disagree": 0}, "mean_difference": -0.03, "mean_absolute_difference_as_percent_of_the_mean_size": 7.2, "mean_absolute_difference_in_changes_between_members_as_percent_of_their_mean_size": 4.7}}}, {"quantity": "the O 1s shift of any O that is bonded to H, or else of the defect's own O, or else of the one whose bonds it changes most, or if our count of bonds finds none, of the one within 5.5 Å that has the largest initial-state shift, against its own site in the perfect crystal (or, if it's on none, the mean of the sites), in eV", "methods_and_checks": ["Each is a ΔSCF shift in VASP, with a whole core hole, on r²SCAN's structure in a cell of 168 sites, and is positive for a higher binding energy. A small v is a vacancy. This method missed its lab check: r²SCAN's shifts of hosts' atoms were a mean 56% off those measured for the same bonds at surfaces, at interfaces and in films, mostly too large at charged defects and too small at neutral ones, and its shifts of guests were 89% off. That of Si–H in silicon had the wrong sign, and no metal's line was checked."], "members": [{"member": "Ga_Zn–Li_Zn(0)", "note": "The O is on or near a site of its own, 2.0 Å from the nearest part of the defect, and has 2 Ga at 1.87 to 2.04 Å, 1 Zn at 1.96 Å and 1 Li at 1.97 Å. Another O's initial-state shift in r²SCAN is the other way, +0.29 eV against this one's -0.46.", "r²SCAN": -0.36, "HSE06": -0.38, "PBEsol": -0.36}, {"member": "Ga_Zn–Mg_Zn(+1)", "note": "The O is on or near a site of its own, 1.9 Å from the nearest part of the defect, and has 3 Ga at 1.86 to 2.37 Å and 1 Mg at 1.99 Å.", "r²SCAN": 0.65, "HSE06": 0.68, "PBEsol": 0.59}], "agreement": {"margin": 0.1, "all methods": {"on_each_member's_sign": {"agree": 2, "disagree": 0}, "on_each_pair's_order": {"agree": 1, "disagree": 0}}, "HSE06 against r²SCAN": {"on_each_member's_sign": {"agree": 2, "disagree": 0}, "on_each_pair's_order": {"agree": 1, "disagree": 0}, "mean_difference": 0.005, "mean_absolute_difference_as_percent_of_the_mean_size": 5.0, "mean_absolute_difference_in_changes_between_members_as_percent_of_their_mean_size": 5.0}, "PBEsol against r²SCAN": {"on_each_member's_sign": {"agree": 2, "disagree": 0}, "on_each_pair's_order": {"agree": 1, "disagree": 0}, "mean_difference": -0.03, "mean_absolute_difference_as_percent_of_the_mean_size": 5.9, "mean_absolute_difference_in_changes_between_members_as_percent_of_their_mean_size": 5.9}}}]}